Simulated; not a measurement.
{"formula": "LaSiF7", "space_group": "P2_1/m", "property": "dielectric response", "method": {"name": "r²SCAN perturbation theory, at 0 K", "program": "dft", "known_error": "In our tests against measurements, in r²SCAN, electronic permittivities of main-group and closed-shell compounds were typically 4% too high (65 crystals)."}, "notes": ["The indices and the reflectance, at normal incidence, hold well below the gap and above the vibrations, and the polarisability is by Clausius and Mossotti's relation. A single permittivity is a mean over directions, and the single index and the reflectance follow from the mean electronic permittivity. The principal indices are listed lowest first, and the birefringence is their spread.", "Tensors have x along a and y in the plane of a and b, and a Born tensor is that of the atom at its site's listed position, with a row for each direction of the field. An element's sites are numbered in the structure's order.", "The listed frequencies are harmonic, at Γ and transverse, with each degenerate set given once. Stability away from Γ wasn't calculated.", "The remaining notes are on the crystal's structure and ground state.", "The gap of a halide in r²SCAN is typically 25 to 35% too narrow, by our tests."], "caution": "Some of these results are doubtful; see the notes after them.", "values": {"static_permittivity": null, "electronic_permittivity": 2.18, "ionic_permittivity": null, "refractive_index": 1.48, "principal_refractive_indices": [1.468, 1.474, 1.485], "birefringence": 0.017, "reflectance_below_the_gap": 0.037, "electronic_polarisability_Å3_per_formula_unit": 8.12, "static_permittivity_tensor": null, "electronic_permittivity_tensor": [[2.2, 0, 0.01], [0, 2.15, 0], [0.01, 0, 2.18]], "born_charges_e": [{"site": "La", "mean": 3.99, "tensor": [[4.14, 0, 0.12], [0, 3.78, 0], [0.09, 0, 4.03]]}, {"site": "Si", "mean": 3.95, "tensor": [[4.08, 0, -0.15], [0, 3.81, 0], [-0.06, 0, 3.95]]}, {"site": "F1", "mean": -1.18, "tensor": [[-0.7, 0, -0.01], [0, -0.66, 0], [0.04, 0, -2.19]]}, {"site": "F2", "mean": -1.06, "tensor": [[-0.93, 0, 0.45], [0, -0.68, 0], [0.32, 0, -1.57]]}, {"site": "F3", "mean": -1.24, "tensor": [[-0.92, 0, -0.39], [0, -1.53, 0], [-0.37, 0, -1.26]]}, {"site": "F4", "mean": -1.09, "tensor": [[-1.34, -0.55, 0.15], [-0.58, -1.17, 0.08], [0.19, 0.12, -0.75]]}, {"site": "F5", "mean": -1.14, "tensor": [[-1.49, 0.63, -0.16], [0.62, -1.19, 0.12], [-0.2, 0.14, -0.73]]}], "infrared_active_frequencies_cm-1": [43, 46, 121, 133, 136, 164, 194, 221, 237, 258, 285, 319, 370, 388, 408, 477, 484, 484, 495, 562, 689, 701, 705, 739], "permittivity_that_each_adds": null, "other_optical_frequencies_cm-1": [13, 49, 71, 79, 100, 124, 152, 168, 182, 207, 210, 250, 264, 289, 303, 383, 397, 403, 477, 478, 485, 496, 508, 705, 707, 719, 748], "highest_polar_longitudinal_frequency_cm-1": 862}, "structure": {"cell": {"a": 6.22, "b": 4.983, "c": 7.948, "beta": 101.75}, "sites": [["La", "2e", 0.1689, 0.25, 0.1838], ["Si", "2e", 0.3025, 0.25, 0.7155], ["F", "2e", 0.2628, 0.25, 0.4991], ["F", "2e", 0.343, 0.25, 0.9341], ["F", "2e", 0.8862, 0.25, 0.9368], ["F", "4f", 0.108, 0.0121, 0.7067], ["F", "4f", 0.498, 0.0136, 0.7255]], "relaxed_in": "r²SCAN", "starting_structure": "a guess, made by putting other elements into another crystal's structure, and relaxing or resizing it with learned potentials"}, "ground_state": {"method": "r²SCAN", "program": "dft", "energy_above_hull_meV_per_atom": 0, "magnetic_order": "none"}, "notes_on_the_results": {"notes": ["The static permittivity is too unsure to count as a result. It rests on a polar vibration so soft, at 43 cm⁻¹, that a small error in the forces would change it by more than a fifth. As calculated, the static permittivity would be 39.8 along b, and from 6.49 to 6.61 in the plane of a and c, with a mean of 17.6. The polar vibrations' mean frequency, weighted by what each adds and taken over inverse squares, is only roughly 50 cm⁻¹.", "The lowest optical vibration's kinetic energy is 75% F and 24% La, and the highest one's 59% Si and 41% F.", "The lowest vibration at Γ, at 13 cm⁻¹, is too near zero to tell whether the crystal would distort.", "The structure's symmetry forbids piezoelectricity."]}, "run_times": {"this_property": ["r²SCAN DFPT Γ-point phonons, permittivity and Born charges with their ground state (18 atoms, 40 k-points, further k-points of its own for the field's response): 35 s on 16 vCPUs (AMD EPYC)."]}}